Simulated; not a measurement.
{"material": "R-3m KLaTe₂(0001) on C2/c Nb₂O₅(100)", "family": "junctions of semiconductors and insulators", "design": {"substrate": "Nb2O5", "film": "KLaTe2", "fit": 1}, "method": "One abrupt interface between two stoichiometric slabs in vacuum, at 0 K, with the film strained to the substrate. Indices are on the axes of each space group's standard setting. Each crystal was relaxed beforehand in r²SCAN+rVV10 in VASP. The learned potential PET-MAD ranked its faces and endings, and with D3 chose the arrangement, and but for magnetic metals and some other magnets set the film's thinning and inner displacements and each slab's far face, which DFT holds as they are. r²SCAN+rVV10 in our DFT code (PAW, 480 eV, dipole correction) relaxed up to 6 Å on each side of the interface, and the same atoms of each slab alone, for up to three pairs of endings. The values are those of the pair with the highest work of separation less the cost of its two cuts, which is the potential's less what the bare slabs gain in DFT. Band edges are those of the unstrained bulk crystals in HSE06, plus any spin–orbit shift from r²SCAN in VASP, lined up by the atoms' potentials in each slab's middle, and followed to the interface along any field there.", "check_against_measurements": {"summary": "The valence offsets were compared with published measurements on 103 pairs, whatever face was measured, and the conduction offsets on 40, many of them derived from measured gaps. They were 0.91 and 0.93 eV off (root mean square). Half of the valence offsets were within 0.38 eV, but 19 missed by over 1 eV, and the worst by 3.9 eV. Sorted afterwards, those with a face that is said to be made neutral by a partly filled plane, or with a warning of a field, did no better than predicting no change, and those with a gap of over 6 eV were about 1.2 eV off. The work and the dipole are unchecked. About a fifth of the library was added after this comparison: most of its magnets, ordered alloys and semimetals, every crystal of over 24 atoms, and those with Pr, Nd or a noble gas.", "properties": {"valence offset": {"bar": "missed, with a mean error in a change of 0.92 eV, against a bar of 0.35 and 1.76 for predicting no change", "least_change_taken_as_resolved": "0.95 eV"}, "conduction offset": {"bar": "missed, with a mean error in a change of 0.70 eV, against a bar of 0.35 and 1.42 for predicting no change", "least_change_taken_as_resolved": "0.95 eV"}}}, "known_limit": "Our DFT code often warns that a k-mesh, which is shifted off Γ, lacks the crystal's symmetry. For 107 bulk crystals with that warning, the HSE06 gaps were within 0.1 eV of VASP's. Its effect on the slabs is untested.", "warnings": ["Nothing tests how far the two crystals would react in time, or whether this interface could be grown. Other faces, endings or oxygen contents can give very different values."], "caution": "Some of these results are doubtful; see the notes after them.", "substrate": {"formula": "Nb2O5", "space_group": "C2/c", "lattice_lengths_A": [12.77, 4.868, 5.545], "face": "(100)", "cells_in_the_ending": 1, "outer_planes_before_relaxing": "O₂, Nb₂ at 0.8 Å, O₂ at 1.2 Å, O₂ at 2.5 Å", "on_the_relaxed_bare_face": "each element's outermost atom lies at a depth of 0.0 Å for O and 0.8 Å for Nb", "hse06_gap_eV": 4.11, "r2scan_rvv10_gap_without_spin_orbit_coupling_eV": 3.09, "spin_orbit_coupling_included": true, "bare_ionisation_energy_eV": 8.82, "bare_electron_affinity_eV": 4.72}, "film": {"formula": "KLaTe2", "space_group": "R-3m", "lattice_lengths_A": [4.692, 4.692, 24.261], "face": "(0001)", "cells_in_the_ending": 2, "outer_planes_before_relaxing": "K, Te₂ at 2.3 Å", "on_the_relaxed_bare_face": "each element's outermost atom lies at a depth of 0.0 Å for K, 1.8 Å for Te and 3.5 Å for La", "note": "The lattice lengths are the unstrained crystal's, and the bare levels the strained film's.", "hse06_gap_eV": 1.96, "r2scan_rvv10_gap_without_spin_orbit_coupling_eV": 1.93, "spin_orbit_coupling_included": true, "bare_ionisation_energy_eV": 2.91, "bare_electron_affinity_eV": 0.95}, "fit": "4 cells of KLaTe₂(0001) on 3 of Nb₂O₅(100), with [11-20] along [010], in 81.0 Å² and 174 atoms; the film is strained by +3.8% and +2.4% in the plane and −2.7% along its normal", "values": {"valence_offset_eV": 4.03, "conduction_offset_eV": 1.88, "work_of_separation_J_per_m2": 0.28, "shortest_distance_across_A": 2.7, "interface_dipole_eV": -1.88, "alignment": "staggered (type II), with the lower conduction edge in Nb₂O₅ and the higher valence edge in KLaTe₂"}, "standard_errors": {"valence_offset_eV": 0.2, "conduction_offset_eV": 0.2, "interface_dipole_eV": 0.2}, "definitions": {"valence_offset_eV": "The film's valence edge less the substrate's.", "conduction_offset_eV": "The film's conduction edge less the substrate's.", "work_of_separation_J_per_m2": "The energy to part the interface into two relaxed slabs, with the film still strained.", "shortest_distance_across_A": "The shortest distance between an atom of the substrate and one of the film.", "interface_dipole_eV": "How far joining raises the film's levels against the substrate's, from where a common vacuum level puts them.", "standard_errors": "Rough allowances for tied endings, a field in a slab, charge in r²SCAN's bands or a semimetal's gap on the k-mesh. They aren't statistical, and leave out the method's own error."}, "search": ["the learned potential PET-MAD, with D3's dispersion, relaxed 32 placings, and has a work of separation of 0.57 J/m² for this one", "Nb₂O₅ ends, before relaxing and in one cell of its face, in O₂, Nb₂ at 0.8 Å, O₂ at 1.2 Å, O₂ at 2.5 Å", "KLaTe₂(0001) is made neutral by a partly filled outer plane, and ends, before relaxing and in 2 cells of its face, in K, Te₂ at 2.3 Å"], "other_endings": [], "bonding": "shortest distance across 2.70 Å (K–O, the film's atom first); contacts within 1.17 times their covalent radii and 0.7 Å of both atoms' shortest: K–O 7.4 per nm² at 2.70–2.91 Å", "structure": {"cell_A": [[4.868, 0.0, 0.0], [0.0, 16.634, 0.0], [0.0, 0.0, 56.0]], "symbols": "O O Nb Nb O O O O O O Nb Nb O O O O Nb Nb O O O O O O Nb Nb O O O O Nb Nb O O O O O O Nb Nb O O O O Nb Nb O O O O O O Nb Nb O O O O Nb Nb O O O O O O Nb Nb O O O O Nb Nb O O O O O O Nb Nb O O O O Nb Nb O O O O O O Nb Nb O O O O Nb Nb O O O O O O Nb Nb O O O O Nb Nb O O O O O O Nb Nb O O K Te Te La La Te Te K K Te Te La La Te Te K K Te Te La La Te Te K K Te Te La La Te Te K K Te Te La La Te Te K K Te Te La La Te Te K", "substrate_atoms": 126, "positions_from_the_learned_potential_A": [[0.14, 5.12, 6.66], [4.73, 2.35, 6.66], [1.08, 3.54, 7.46], [3.78, 0.77, 7.46], [2.33, 2.12, 7.44], [2.54, 4.9, 7.44], [4.35, 0.87, 9.25], [0.51, 3.64, 9.25], [2.71, 2.78, 10.59], [2.15, 5.55, 10.59], [3.68, 1.32, 10.99], [1.18, 4.09, 10.99], [4.52, 4.97, 11.79], [0.35, 2.2, 11.79], [2.79, 1.14, 12.89], [2.08, 3.91, 12.89], [3.61, 4.81, 13.7], [1.26, 2.03, 13.7], [4.59, 3.34, 14.08], [0.28, 0.57, 14.08], [1.95, 2.5, 15.42], [2.92, 5.27, 15.42], [0.28, 4.43, 16.76], [4.59, 1.66, 16.76], [1.26, 2.97, 17.14], [3.61, 0.19, 17.14], [2.08, 1.09, 17.96], [2.79, 3.86, 17.96], [0.35, 2.79, 19.07], [4.52, 0.03, 19.07], [1.19, 0.9, 19.84], [3.67, 3.67, 19.82], [2.15, 4.99, 20.27], [2.72, 2.21, 20.27], [4.37, 4.14, 21.58], [0.52, 1.38, 21.61], [2.55, 0.17, 23.36], [2.36, 2.94, 23.49], [3.8, 4.22, 23.35], [1.09, 1.43, 23.37], [4.8, 2.74, 24.22], [0.12, 5.47, 24.22], [0.14, 10.67, 6.66], [4.73, 7.89, 6.66], [1.08, 9.08, 7.46], [3.78, 6.31, 7.46], [2.33, 7.67, 7.44], [2.54, 10.44, 7.44], [4.35, 6.41, 9.25], [0.51, 9.19, 9.25], [2.71, 8.32, 10.59], [2.15, 11.09, 10.59], [3.68, 6.86, 10.99], [1.18, 9.64, 10.99], [4.52, 10.52, 11.79], [0.35, 7.74, 11.79], [2.79, 6.69, 12.89], [2.08, 9.46, 12.89], [3.61, 10.35, 13.7], [1.26, 7.58, 13.7], [4.59, 8.89, 14.08], [0.28, 6.12, 14.08], [1.95, 8.04, 15.42], [2.92, 10.82, 15.42], [0.28, 9.97, 16.76], [4.59, 7.2, 16.76], [1.26, 8.51, 17.14], [3.61, 5.74, 17.14], [2.08, 6.63, 17.96], [2.79, 9.4, 17.96], [0.35, 8.34, 19.07], [4.52, 5.57, 19.07], [1.2, 6.44, 19.84], [3.67, 9.22, 19.84], [2.15, 10.53, 20.27], [2.72, 7.76, 20.27], [4.35, 9.7, 21.61], [0.51, 6.89, 21.61], [2.54, 5.69, 23.46], [2.31, 8.48, 23.35], [3.78, 9.75, 23.37], [1.09, 7.0, 23.36], [4.74, 8.26, 24.16], [0.07, 11.06, 24.23], [0.14, 16.21, 6.66], [4.73, 13.44, 6.66], [1.08, 14.63, 7.46], [3.78, 11.86, 7.46], [2.33, 13.21, 7.44], [2.54, 15.99, 7.44], [4.35, 11.96, 9.25], [0.51, 14.73, 9.25], [2.71, 13.87, 10.59], [2.15, 0.01, 10.59], [3.68, 12.41, 10.99], [1.18, 15.18, 10.99], [4.52, 16.06, 11.79], [0.35, 13.29, 11.79], [2.79, 12.23, 12.89], [2.08, 15.0, 12.89], [3.61, 15.89, 13.7], [1.26, 13.12, 13.7], [4.59, 14.43, 14.08], [0.28, 11.66, 14.08], [1.95, 13.59, 15.42], [2.92, 16.36, 15.42], [0.28, 15.52, 16.76], [4.59, 12.75, 16.76], [1.26, 14.06, 17.14], [3.61, 11.28, 17.14], [2.08, 12.18, 17.96], [2.79, 14.95, 17.96], [0.34, 13.88, 19.07], [4.51, 11.11, 19.07], [1.19, 11.98, 19.83], [3.67, 14.76, 19.84], [2.15, 16.08, 20.27], [2.71, 13.3, 20.27], [4.35, 15.21, 21.61], [0.49, 12.45, 21.59], [2.5, 11.26, 23.5], [2.31, 14.02, 23.46], [3.77, 15.31, 23.37], [1.06, 12.53, 23.35], [4.73, 13.78, 24.22], [0.13, 16.57, 24.16], [2.56, 3.74, 49.34], [2.56, 0.98, 47.48], [0.12, 5.15, 47.52], [2.55, 6.55, 45.81], [0.12, 2.33, 45.78], [2.55, 3.74, 44.09], [0.12, 16.22, 44.09], [0.12, 5.13, 41.87], [2.55, 0.97, 41.87], [0.12, 2.36, 39.65], [2.55, 6.52, 39.65], [0.12, 7.91, 37.94], [2.55, 3.75, 37.94], [0.12, 5.13, 36.22], [2.55, 0.97, 36.22], [2.55, 6.52, 34.0], [0.12, 2.36, 34.0], [2.55, 3.75, 31.78], [0.12, 7.91, 31.78], [2.52, 0.96, 29.97], [0.1, 5.14, 30.07], [2.54, 6.47, 28.45], [0.05, 2.37, 28.46], [1.53, 4.15, 26.01], [2.56, 12.06, 49.34], [2.56, 9.29, 47.48], [0.12, 13.46, 47.52], [2.55, 14.87, 45.81], [0.12, 10.65, 45.78], [2.55, 12.06, 44.09], [0.12, 7.9, 44.09], [0.12, 13.45, 41.87], [2.55, 9.29, 41.87], [0.12, 10.68, 39.65], [2.55, 14.84, 39.65], [0.12, 16.22, 37.94], [2.55, 12.06, 37.94], [0.12, 13.44, 36.22], [2.55, 9.28, 36.22], [2.55, 14.84, 34.0], [0.12, 10.68, 34.0], [2.55, 12.07, 31.78], [0.12, 16.23, 31.78], [2.6, 9.28, 29.96], [0.15, 13.46, 30.06], [2.58, 14.79, 28.47], [0.2, 10.7, 28.42], [3.32, 12.41, 26.04]], "relaxed_positions_A": [[0.14, 5.12, 6.66], [4.73, 2.35, 6.66], [1.08, 3.54, 7.46], [3.78, 0.77, 7.46], [2.33, 2.12, 7.44], [2.54, 4.9, 7.44], [4.35, 0.87, 9.25], [0.51, 3.64, 9.25], [2.71, 2.78, 10.59], [2.15, 5.55, 10.59], [3.68, 1.32, 10.99], [1.18, 4.09, 10.99], [4.52, 4.97, 11.79], [0.35, 2.2, 11.79], [2.79, 1.14, 12.89], [2.08, 3.91, 12.89], [3.61, 4.81, 13.7], [1.26, 2.03, 13.7], [4.59, 3.34, 14.08], [0.28, 0.57, 14.08], [1.95, 2.5, 15.42], [2.92, 5.27, 15.42], [0.28, 4.43, 16.76], [4.59, 1.66, 16.76], [1.26, 2.97, 17.14], [3.61, 0.19, 17.14], [2.08, 1.09, 17.96], [2.79, 3.86, 17.96], [0.35, 2.8, 19.06], [4.52, 0.03, 19.07], [1.18, 0.93, 19.86], [3.68, 3.7, 19.84], [2.16, 5.01, 20.26], [2.72, 2.23, 20.26], [4.39, 4.14, 21.57], [0.53, 1.38, 21.62], [2.57, 0.14, 23.38], [2.39, 2.91, 23.48], [3.8, 4.24, 23.34], [1.09, 1.45, 23.41], [4.8, 2.71, 24.21], [0.15, 5.42, 24.22], [0.14, 10.67, 6.66], [4.73, 7.89, 6.66], [1.08, 9.08, 7.46], [3.78, 6.31, 7.46], [2.33, 7.67, 7.44], [2.54, 10.44, 7.44], [4.35, 6.41, 9.25], [0.51, 9.19, 9.25], [2.71, 8.32, 10.59], [2.15, 11.09, 10.59], [3.68, 6.86, 10.99], [1.18, 9.64, 10.99], [4.52, 10.52, 11.79], [0.35, 7.74, 11.79], [2.79, 6.69, 12.89], [2.08, 9.46, 12.89], [3.61, 10.35, 13.7], [1.26, 7.58, 13.7], [4.59, 8.89, 14.08], [0.28, 6.12, 14.08], [1.95, 8.04, 15.42], [2.92, 10.82, 15.42], [0.28, 9.97, 16.76], [4.59, 7.2, 16.76], [1.26, 8.51, 17.14], [3.61, 5.74, 17.14], [2.08, 6.63, 17.96], [2.79, 9.4, 17.96], [0.35, 8.35, 19.07], [4.52, 5.58, 19.06], [1.18, 6.47, 19.86], [3.68, 9.24, 19.85], [2.15, 10.55, 20.26], [2.71, 7.78, 20.27], [4.34, 9.7, 21.62], [0.51, 6.89, 21.62], [2.55, 5.67, 23.41], [2.28, 8.46, 23.36], [3.76, 9.76, 23.39], [1.08, 7.01, 23.4], [4.68, 8.21, 24.16], [0.05, 11.01, 24.21], [0.14, 16.21, 6.66], [4.73, 13.44, 6.66], [1.08, 14.63, 7.46], [3.78, 11.86, 7.46], [2.33, 13.21, 7.44], [2.54, 15.99, 7.44], [4.35, 11.96, 9.25], [0.51, 14.73, 9.25], [2.71, 13.87, 10.59], [2.15, 0.01, 10.59], [3.68, 12.41, 10.99], [1.18, 15.18, 10.99], [4.52, 16.06, 11.79], [0.35, 13.29, 11.79], [2.79, 12.23, 12.89], [2.08, 15.0, 12.89], [3.61, 15.89, 13.7], [1.26, 13.12, 13.7], [4.59, 14.43, 14.08], [0.28, 11.66, 14.08], [1.95, 13.59, 15.42], [2.92, 16.36, 15.42], [0.28, 15.52, 16.76], [4.59, 12.75, 16.76], [1.26, 14.06, 17.14], [3.61, 11.28, 17.14], [2.08, 12.18, 17.96], [2.79, 14.95, 17.96], [0.34, 13.9, 19.06], [4.51, 11.12, 19.06], [1.18, 12.01, 19.84], [3.68, 14.79, 19.87], [2.16, 16.1, 20.27], [2.7, 13.33, 20.26], [4.34, 15.2, 21.64], [0.47, 12.46, 21.58], [2.47, 11.23, 23.48], [2.29, 13.99, 23.41], [3.78, 15.32, 23.42], [1.05, 12.56, 23.35], [4.69, 13.72, 24.23], [0.17, 16.53, 24.17], [2.59, 3.8, 49.16], [2.59, 1.03, 47.3], [0.16, 5.2, 47.34], [2.59, 6.61, 45.64], [0.15, 2.38, 45.6], [2.59, 3.79, 43.92], [0.15, 16.27, 43.92], [0.15, 5.19, 41.7], [2.59, 1.03, 41.7], [0.16, 2.42, 39.48], [2.59, 6.58, 39.48], [0.15, 7.96, 37.76], [2.59, 3.8, 37.76], [0.15, 5.18, 36.05], [2.59, 1.02, 36.05], [2.59, 6.57, 33.83], [0.15, 2.42, 33.83], [2.59, 3.81, 31.61], [0.16, 7.96, 31.61], [2.53, 1.0, 29.86], [0.13, 5.2, 29.9], [2.59, 6.56, 28.2], [0.04, 2.38, 28.24], [1.69, 4.12, 26.02], [2.59, 12.11, 49.16], [2.59, 9.35, 47.3], [0.16, 13.52, 47.34], [2.59, 14.92, 45.64], [0.15, 10.7, 45.6], [2.59, 12.11, 43.92], [0.15, 7.95, 43.92], [0.15, 13.5, 41.7], [2.59, 9.35, 41.7], [0.16, 10.74, 39.48], [2.59, 14.9, 39.48], [0.15, 16.28, 37.76], [2.59, 12.12, 37.76], [0.15, 13.5, 36.05], [2.59, 9.34, 36.05], [2.59, 14.89, 33.83], [0.15, 10.73, 33.83], [2.59, 12.12, 31.61], [0.16, 16.28, 31.61], [2.64, 9.33, 29.86], [0.18, 13.52, 29.88], [2.6, 14.89, 28.19], [0.28, 10.72, 28.22], [3.19, 12.31, 26.08]], "largest_force_eV_per_A": 0.028}, "notes_on_the_results": {"warnings": ["The slab of Nb₂O₅ carries a field, by which its levels are put 0.22 eV lower at the interface than in its middle. The values are less sure for that.", "Alone, the slab of Nb₂O₅ has states deep in its gap, as a face that isn't fully reconstructed does. Its bare levels, the dipole and the work may therefore be far from a real surface's, and so may the line-up where the crystals hardly bond.", "KLaTe₂'s bare levels, and so the dipole, are those of its partly filled plane, and may be far from a real surface's. So may the line-up, where the crystals hardly bond.", "In r²SCAN's narrower gaps the two crystals' bands overlap, so charge that passes between them may make the offsets too small."]}, "run_times": ["structure search with the learned potential PET-MAD and D3 (174 atoms): 431 s on 16 vCPUs (AMD EPYC).", "r²SCAN+rVV10 potentials and edges of a bulk crystal in our DFT code, 2 runs (4 to 14 atoms): 5 to 8 s each on 16 vCPUs (AMD EPYC, Intel Xeon).", "HSE06 band edges of a bulk crystal in our DFT code, 2 runs (4 to 14 atoms): 9 to 19 s each on 16 vCPUs (AMD EPYC, Intel Xeon).", "r²SCAN+rVV10 relaxation of a slab in our DFT code, 3 runs (48 to 174 atoms): 100 to 1,202 s each on 16 vCPUs (AMD EPYC).", "r²SCAN+rVV10 single point of a slab in our DFT code, 3 runs (48 to 174 atoms): 64 to 877 s each on 16 vCPUs (AMD EPYC)."]}